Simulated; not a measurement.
{"series": "Pairs of Sc on a site of Mg with a defect on a site of Mg in rock-salt MgO, at the charge 0", "what_changes": "the partner", "about": "These values are gathered from the members' own records, and the series may have further members that aren't given here. A pair of members is compared in the methods that have both. The methods disagree on it if two put it in opposite orders, each by more than any stated margin, and it's otherwise too close to tell if one is within that margin. Signs are counted likewise. A percentage is null where the mean size is within the margin. Agreement between methods doesn't show that they're right.", "quantities": [{"quantity": "the relaxation volume, in Å³", "methods_and_checks": ["Plane-wave PAW DFT, from supercells' stresses, with each method on its own lattice. Against measurements, and as a share of their mean size, HSE06 missed the volumes of 12 dopants in Si, Ge, GaAs and diamond by 20% on average, the pressure shifts of 16 levels in Si, Ge, GaAs and InP by 19%, and the traceless dipoles of 6 defects in Si and diamond by 26%, with every clear sign right. Most of those levels' shifts are largely the band's own. No other host was checked, and so no oxide or nitride."], "members": [{"member": "B on a site of Mg", "HSE06": 10.9, "DD-r²SCAN": 10.6, "r²SCAN": 10.6}, {"member": "Ga on a site of Mg", "HSE06": 15.1, "DD-r²SCAN": 14.5, "r²SCAN": 14.7}, {"member": "Li on a site of Mg", "HSE06": 3.0, "DD-r²SCAN": 3.3, "r²SCAN": 3.0, "HSEsol": 2.8}, {"member": "Na on a site of Mg", "HSE06": 8.4, "DD-r²SCAN": 8.4, "r²SCAN": 8.3}, {"member": "Sc on a site of Mg", "HSE06": 10.8, "DD-r²SCAN": 11.2, "r²SCAN": 11.0}, {"member": "Ti on a site of Mg", "HSE06": 8.3, "DD-r²SCAN": 9.1, "r²SCAN": 8.5}, {"member": "a vacancy of Mg", "HSE06": 4.9, "DD-r²SCAN": 5.4, "HSEsol": 4.5}], "agreement": {"margin": 0.7, "all methods": {"on_each_member's_sign": {"agree": 7, "disagree": 0}, "on_each_pair's_order": {"agree": 19, "disagree": 0, "too_close_to_tell": 2}}, "DD-r²SCAN against HSE06": {"on_each_member's_sign": {"agree": 7, "disagree": 0}, "on_each_pair's_order": {"agree": 19, "disagree": 0, "too_close_to_tell": 2}, "mean_difference": 0.157, "mean_absolute_difference_as_percent_of_the_mean_size": 4.7, "mean_absolute_difference_in_changes_between_members_as_percent_of_their_mean_size": 12.2}, "r²SCAN against HSE06": {"on_each_member's_sign": {"agree": 6, "disagree": 0}, "on_each_pair's_order": {"agree": 13, "disagree": 0, "too_close_to_tell": 2}, "mean_difference": -0.0667, "mean_absolute_difference_as_percent_of_the_mean_size": 2.1, "mean_absolute_difference_in_changes_between_members_as_percent_of_their_mean_size": 6.5}, "HSEsol against HSE06": {"on_each_member's_sign": {"agree": 2, "disagree": 0}, "on_each_pair's_order": {"agree": 1, "disagree": 0}, "mean_difference": -0.3, "mean_absolute_difference_as_percent_of_the_mean_size": 7.6, "mean_absolute_difference_in_changes_between_members_as_percent_of_their_mean_size": 10.5}}}]}